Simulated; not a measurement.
{"formula": "Sc2InSi", "space_group": "Amm2", "property": "Bader charges", "method": {"name": "r²SCAN, with Bader's analysis of the density", "program": "our DFT code", "known_error": "In our tests on over 100 crystals, our DFT code's and VASP's mean charges of an element differed by 0.01 e in the median, and by about 0.3 e at most, in perchlorates, where our DFT code's match a calculation with all the electrons."}, "notes": ["A Bader charge is not an oxidation state: in a salt it's usually smaller, and in an alloy it also counts how the atoms share the space.", "Our own script averages the atoms' charges, and gives any maximum of the density on a bond between two like atoms of a non-metal or metalloid to those atoms.", "Electrons between the atoms, as in an electride, count as an atom's unless the density has a maximum there."], "values": {"mean_charges_e": {"Sc": 1.48, "In": -1.31, "Si": -1.66}, "mean_basin_volumes_Å3": {"Sc": 12.8, "In": 30.1, "Si": 29.1}}, "structure": {"cell": {"a": 3.925, "b": 4.151, "c": 10.41}, "sites": [["Sc", "2a", 0, 0, 0], ["Sc", "2b", 0.5, 0, 0.2765], ["In", "2a", 0, 0, 0.7188], ["Si", "2b", 0.5, 0, 0.5448]], "relaxed_in": "r²SCAN", "starting_structure": "a guess, made by putting other elements into a known structure and scaling its cell"}, "ground_state": {"method": "r²SCAN", "program": "our DFT code", "energy_above_hull_meV_per_atom": 131, "magnetic_order": "none"}, "run_times": {"this_property": ["Our DFT code, r²SCAN single point with Bader charges (4 atoms, 2,496 k-points): 29 s on 4 vCPUs (AMD EPYC)."]}}